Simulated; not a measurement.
{"material": "Fm-3m ZrO₂(111) on Fm-3m Rb₂SnCl₆(111)", "family": "junctions of semiconductors and insulators", "design": {"substrate": "Rb2SnCl6", "film": "ZrO2 Fm-3m", "fit": 1}, "method": "One abrupt interface between two stoichiometric slabs in vacuum, at 0 K, with the film strained to the substrate. Indices are on the axes of each space group's standard setting. Each crystal was relaxed beforehand in r²SCAN+rVV10 in VASP. The learned potential PET-MAD ranked its faces and endings, and with D3 chose the arrangement, and but for magnetic metals and some other magnets set the film's thinning and inner displacements and each slab's far face, which DFT holds as they are. r²SCAN+rVV10 in our DFT code (PAW, 480 eV, dipole correction) relaxed up to 6 Å on each side of the interface, and the same atoms of each slab alone, for up to three pairs of endings. The values are those of the pair with the highest work of separation less the cost of its two cuts, which is the potential's less what the bare slabs gain in DFT. Band edges are those of the unstrained bulk crystals in HSE06, plus any spin–orbit shift from r²SCAN in VASP, lined up by the atoms' potentials in each slab's middle, and followed to the interface along any field there.", "check_against_measurements": {"summary": "The valence offsets were compared with published measurements on 103 pairs, whatever face was measured, and the conduction offsets on 40, many of them derived from measured gaps. They were 0.91 and 0.93 eV off (root mean square). Half of the valence offsets were within 0.38 eV, but 19 missed by over 1 eV, and the worst by 3.9 eV. Sorted afterwards, those with a face that is said to be made neutral by a partly filled plane, or with a warning of a field, did no better than predicting no change, and those with a gap of over 6 eV were about 1.2 eV off. The work and the dipole are unchecked. About a fifth of the library was added after this comparison: most of its magnets, ordered alloys and semimetals, every crystal of over 24 atoms, and those with Pr, Nd or a noble gas.", "properties": {"valence offset": {"bar": "missed, with a mean error in a change of 0.92 eV, against a bar of 0.35 and 1.76 for predicting no change", "least_change_taken_as_resolved": "0.95 eV"}, "conduction offset": {"bar": "missed, with a mean error in a change of 0.70 eV, against a bar of 0.35 and 1.42 for predicting no change", "least_change_taken_as_resolved": "0.95 eV"}}}, "known_limit": "Our DFT code often warns that a k-mesh, which is shifted off Γ, lacks the crystal's symmetry. For 107 bulk crystals with that warning, the HSE06 gaps were within 0.1 eV of VASP's. Its effect on the slabs is untested.", "warnings": ["Nothing tests how far the two crystals would react in time, or whether this interface could be grown. Other faces, endings or oxygen contents can give very different values."], "substrate": {"formula": "Rb2SnCl6", "space_group": "Fm-3m", "lattice_lengths_A": [10.023, 10.023, 10.023], "face": "(111)", "cells_in_the_ending": 1, "outer_planes_before_relaxing": "RbCl₃, Sn at 1.4 Å, RbCl₃ at 2.9 Å", "on_the_relaxed_bare_face": "each element's outermost atom lies at a depth of 0.0 Å for Cl, 0.2 Å for Rb and 1.4 Å for Sn", "hse06_gap_eV": 3.78, "r2scan_rvv10_gap_without_spin_orbit_coupling_eV": 2.93, "spin_orbit_coupling_included": true, "bare_ionisation_energy_eV": 7.71, "bare_electron_affinity_eV": 3.94}, "film": {"formula": "ZrO2", "space_group": "Fm-3m", "lattice_lengths_A": [5.081, 5.081, 5.081], "face": "(111)", "cells_in_the_ending": 1, "outer_planes_before_relaxing": "O, Zr at 0.7 Å, O at 1.5 Å, O at 2.9 Å", "on_the_relaxed_bare_face": "each element's outermost atom lies at a depth of 0.0 Å for O and 0.8 Å for Zr", "note": "The lattice lengths are the unstrained crystal's, and the bare levels the strained film's.", "hse06_gap_eV": 5.0, "r2scan_rvv10_gap_without_spin_orbit_coupling_eV": 3.89, "spin_orbit_coupling_included": true, "bare_ionisation_energy_eV": 7.96, "bare_electron_affinity_eV": 2.97}, "fit": "4 cells of ZrO₂(111) on 1 of Rb₂SnCl₆(111), with [1-10] along [10-1], in 43.5 Å² and 120 atoms; the film is strained by −1.4% and −1.4% in the plane and +1.6% along its normal", "values": {"valence_offset_eV": 0.48, "conduction_offset_eV": 1.7, "work_of_separation_J_per_m2": 0.35, "shortest_distance_across_A": 3.28, "interface_dipole_eV": 0.73, "alignment": "staggered (type II), with the lower conduction edge in Rb₂SnCl₆ and the higher valence edge in ZrO₂"}, "standard_errors": {}, "definitions": {"valence_offset_eV": "The film's valence edge less the substrate's.", "conduction_offset_eV": "The film's conduction edge less the substrate's.", "work_of_separation_J_per_m2": "The energy to part the interface into two relaxed slabs, with the film still strained.", "shortest_distance_across_A": "The shortest distance between an atom of the substrate and one of the film.", "interface_dipole_eV": "How far joining raises the film's levels against the substrate's, from where a common vacuum level puts them."}, "search": ["the learned potential PET-MAD, with D3's dispersion, relaxed 32 placings, and has a work of separation of 0.39 J/m² for this one", "Rb₂SnCl₆ ends, before relaxing and in one cell of its face, in RbCl₃, Sn at 1.4 Å, RbCl₃ at 2.9 Å", "ZrO₂ ends, before relaxing and in one cell of its face, in O, Zr at 0.7 Å, O at 1.5 Å, O at 2.9 Å"], "other_endings": [], "bonding": "shortest distance across 3.28 Å (O–Cl, the film's atom first); contacts within 1.17 times their covalent radii and 0.7 Å of both atoms' shortest: O–Rb 2.3 per nm² at 3.30 Å, Zr–Rb 2.3 per nm² at 3.60 Å", "structure": {"cell_A": [[7.087, 0.0, 0.0], [-3.544, 6.138, 0.0], [0.0, 0.0, 56.0]], "symbols": "Rb Cl Cl Cl Sn Cl Cl Cl Rb Rb Cl Cl Cl Sn Cl Cl Cl Rb Rb Cl Cl Cl Sn Cl Cl Cl Rb Rb Cl Cl Cl Sn Cl Cl Cl Rb O Zr O O Zr O O Zr O O Zr O O Zr O O Zr O O Zr O O Zr O O Zr O O Zr O O Zr O O Zr O O Zr O O Zr O O Zr O O Zr O O Zr O O Zr O O Zr O O Zr O O Zr O O Zr O O Zr O O Zr O O Zr O O Zr O O Zr O O Zr O", "substrate_atoms": 36, "positions_from_the_learned_potential_A": [[-0.0, 4.09, 7.06], [5.34, 1.0, 6.9], [3.54, 4.13, 6.89], [1.74, 1.01, 6.9], [-3.54, 6.14, 8.28], [-1.83, 5.15, 9.72], [-0.0, 1.98, 9.72], [1.83, 5.14, 9.72], [3.54, 2.05, 9.79], [0.0, 0.0, 12.67], [1.82, 3.04, 12.7], [3.54, 0.05, 12.7], [5.27, 3.04, 12.7], [3.54, 2.05, 14.11], [5.27, 1.05, 15.52], [3.54, 4.04, 15.52], [1.82, 1.05, 15.52], [0.0, 4.09, 15.56], [3.54, 2.05, 18.45], [-1.73, 5.09, 18.49], [0.0, 2.1, 18.49], [1.73, 5.09, 18.49], [0.0, 4.09, 19.9], [1.73, 3.09, 21.31], [0.0, 6.09, 21.31], [-1.73, 3.09, 21.31], [0.0, 0.0, 21.35], [-0.01, 4.07, 24.22], [5.36, 0.96, 24.3], [3.53, 4.13, 24.28], [1.7, 0.97, 24.29], [3.53, 6.1, 25.75], [-1.77, 5.07, 27.07], [-0.01, 1.99, 27.11], [1.77, 5.08, 27.09], [3.52, 2.02, 26.96], [3.56, 4.02, 49.11], [1.78, 5.03, 48.28], [1.78, 2.99, 47.52], [1.78, 5.04, 46.11], [1.78, 2.99, 45.34], [3.56, 4.01, 44.59], [1.78, 2.99, 43.12], [3.56, 4.02, 42.37], [1.78, 5.04, 41.61], [3.56, 4.02, 40.14], [1.78, 5.04, 39.39], [1.78, 2.99, 38.63], [1.78, 5.04, 37.16], [1.78, 2.99, 36.41], [3.56, 4.02, 35.65], [1.8, 2.98, 34.18], [3.56, 4.02, 33.44], [1.76, 5.04, 32.68], [3.53, 4.04, 31.28], [1.8, 5.04, 30.47], [1.85, 2.95, 29.66], [0.01, 4.02, 49.11], [-1.76, 5.03, 48.28], [5.33, 2.99, 47.52], [-1.76, 5.04, 46.11], [5.32, 2.99, 45.34], [0.01, 4.01, 44.59], [5.33, 2.99, 43.12], [0.01, 4.02, 42.37], [-1.76, 5.04, 41.61], [0.01, 4.02, 40.14], [-1.76, 5.04, 39.39], [5.33, 2.99, 38.63], [-1.76, 5.04, 37.16], [5.33, 2.99, 36.41], [0.01, 4.02, 35.65], [5.32, 3.0, 34.19], [0.01, 4.01, 33.42], [-1.73, 5.02, 32.64], [0.04, 4.0, 31.18], [-1.77, 5.04, 30.46], [5.27, 2.98, 29.69], [5.33, 0.95, 49.11], [3.55, 1.96, 48.28], [0.01, 6.06, 47.52], [3.56, 1.97, 46.11], [0.01, 6.06, 45.34], [5.33, 0.95, 44.59], [0.01, 6.06, 43.12], [5.33, 0.95, 42.37], [3.56, 1.97, 41.61], [5.33, 0.95, 40.14], [3.56, 1.97, 39.39], [0.01, 6.06, 38.63], [3.56, 1.97, 37.16], [0.01, 6.06, 36.41], [5.33, 0.95, 35.65], [0.0, 6.07, 34.19], [5.33, 0.95, 33.43], [3.57, 1.96, 32.68], [5.36, 0.92, 31.25], [3.55, 1.97, 30.56], [-0.0, 6.12, 29.69], [1.79, 0.95, 49.11], [0.01, 1.96, 48.28], [3.56, 6.06, 47.52], [0.01, 1.97, 46.11], [3.55, 6.06, 45.34], [1.78, 0.95, 44.59], [3.56, 6.06, 43.12], [1.78, 0.95, 42.37], [0.01, 1.97, 41.61], [1.78, 0.95, 40.14], [0.01, 1.97, 39.39], [3.56, 6.06, 38.63], [0.01, 1.97, 37.16], [3.56, 6.06, 36.41], [1.78, 0.95, 35.65], [3.57, 6.06, 34.17], [1.78, 0.94, 33.44], [-0.0, 1.99, 32.67], [1.75, 0.95, 31.28], [0.03, 1.96, 30.47], [3.58, 6.05, 29.69]], "relaxed_positions_A": [[-0.0, 4.09, 7.06], [5.34, 1.0, 6.9], [3.54, 4.13, 6.89], [1.74, 1.01, 6.9], [-3.54, 6.14, 8.28], [-1.83, 5.15, 9.72], [-0.0, 1.98, 9.72], [1.83, 5.14, 9.72], [3.54, 2.05, 9.79], [0.0, 0.0, 12.67], [1.82, 3.04, 12.7], [3.54, 0.05, 12.7], [5.27, 3.04, 12.7], [3.54, 2.05, 14.11], [5.27, 1.05, 15.52], [3.54, 4.04, 15.52], [1.82, 1.05, 15.52], [0.0, 4.09, 15.56], [3.54, 2.05, 18.45], [-1.73, 5.09, 18.49], [0.0, 2.1, 18.49], [1.73, 5.09, 18.49], [0.0, 4.09, 19.9], [1.73, 3.09, 21.31], [0.0, 6.09, 21.31], [-1.73, 3.09, 21.31], [0.0, 0.0, 21.35], [-0.01, 4.07, 24.22], [5.36, 0.96, 24.31], [3.53, 4.13, 24.29], [1.7, 0.97, 24.3], [3.53, 6.1, 25.75], [-1.78, 5.08, 27.08], [-0.01, 1.99, 27.11], [1.78, 5.08, 27.1], [3.52, 2.02, 26.96], [3.56, 4.02, 49.11], [1.78, 5.03, 48.29], [1.79, 2.99, 47.53], [1.79, 5.04, 46.11], [1.78, 2.99, 45.35], [3.56, 4.01, 44.6], [1.79, 2.99, 43.13], [3.56, 4.02, 42.37], [1.79, 5.04, 41.62], [3.56, 4.02, 40.15], [1.79, 5.04, 39.39], [1.79, 2.99, 38.64], [1.79, 5.04, 37.16], [1.79, 2.99, 36.41], [3.56, 4.02, 35.65], [1.8, 2.99, 34.17], [3.56, 4.02, 33.43], [1.76, 5.04, 32.66], [3.54, 4.04, 31.27], [1.8, 5.04, 30.46], [1.85, 2.95, 29.65], [0.02, 4.02, 49.11], [-1.76, 5.03, 48.29], [5.33, 2.99, 47.53], [-1.76, 5.04, 46.11], [5.33, 2.99, 45.35], [0.01, 4.01, 44.6], [5.33, 2.99, 43.13], [0.01, 4.02, 42.37], [-1.76, 5.04, 41.62], [0.01, 4.02, 40.15], [-1.76, 5.04, 39.39], [5.33, 2.99, 38.64], [-1.76, 5.04, 37.16], [5.33, 2.99, 36.41], [0.01, 4.02, 35.65], [5.32, 3.0, 34.19], [0.01, 4.02, 33.41], [-1.73, 5.02, 32.64], [0.04, 4.0, 31.17], [-1.76, 5.04, 30.45], [5.27, 2.98, 29.68], [5.33, 0.95, 49.11], [3.56, 1.96, 48.29], [0.02, 6.06, 47.53], [3.56, 1.97, 46.11], [0.01, 6.06, 45.35], [5.33, 0.95, 44.6], [0.01, 6.06, 43.13], [5.33, 0.95, 42.37], [3.56, 1.97, 41.62], [5.33, 0.95, 40.15], [3.56, 1.97, 39.39], [0.01, 6.06, 38.64], [3.56, 1.97, 37.16], [0.01, 6.06, 36.41], [5.33, 0.95, 35.65], [0.0, 6.07, 34.19], [5.34, 0.95, 33.42], [3.57, 1.96, 32.67], [5.36, 0.93, 31.24], [3.55, 1.97, 30.55], [-0.01, 6.12, 29.68], [1.79, 0.95, 49.11], [0.01, 1.96, 48.29], [3.56, 6.06, 47.53], [0.01, 1.97, 46.11], [3.55, 6.06, 45.35], [1.79, 0.95, 44.6], [3.56, 6.06, 43.13], [1.79, 0.95, 42.37], [0.01, 1.97, 41.62], [1.79, 0.95, 40.15], [0.01, 1.97, 39.39], [3.56, 6.06, 38.64], [0.01, 1.97, 37.16], [3.56, 6.06, 36.41], [1.79, 0.95, 35.65], [3.57, 6.06, 34.16], [1.78, 0.94, 33.43], [-0.0, 1.99, 32.66], [1.76, 0.95, 31.27], [0.03, 1.96, 30.46], [3.58, 6.05, 29.68]], "largest_force_eV_per_A": 0.052}, "run_times": ["structure search with the learned potential PET-MAD and D3 (120 atoms): 414 s on 16 vCPUs (AMD EPYC).", "r²SCAN+rVV10 potentials and edges of a bulk crystal in our DFT code, 2 runs (3 to 9 atoms): 3 to 10 s each on 16 vCPUs (AMD EPYC).", "HSE06 band edges of a bulk crystal in our DFT code, 2 runs (3 to 9 atoms): 7 s each on 16 vCPUs (AMD EPYC, Intel Xeon).", "r²SCAN+rVV10 relaxation of a slab in our DFT code, 3 runs (36 to 120 atoms): 73 to 240 s each on 16 vCPUs (AMD EPYC).", "r²SCAN+rVV10 single point of a slab in our DFT code, 3 runs (36 to 120 atoms): 27 to 136 s each on 16 vCPUs (AMD EPYC)."]}